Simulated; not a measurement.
{"formula": "La2Ni3AgSi4", "space_group": "P-4m2", "property": "plasma frequency and Fermi velocity", "method": {"name": "r²SCAN", "program": "The DFT code and BoltzTraP2 26.3.1", "known_error": "In our tests on 28 metals, its plasma frequencies missed the measured ones by 13% in the median and were mostly too high, most of all in the magnets Fe and FeSn, at 1.7 and 2.6 times the measured."}, "notes": ["BoltzTraP2 interpolated the bands from 312 irreducible k-points. The sums over the Fermi surface are at 300 K, without spin–orbit coupling. The plasma frequency is Drude's, unscreened. All electrons are taken to have one mean free path λ, which isn't calculated. Correlations that make electrons heavier are left out."], "values": {"plasma_frequency_eV": 4.45, "rms_fermi_velocity_1e5_m_per_s": 5.42, "resistivity_times_mean_free_path_1e-16_ohm_m2": 13.6, "lowest_plasma_frequency_eV": 3.42, "highest_plasma_frequency_eV": 4.89, "resistivity_times_mean_free_path_along_best_axis_1e-16_ohm_m2": 11.3, "resistivity_times_mean_free_path_along_worst_axis_1e-16_ohm_m2": 23.3}, "structure": {"cell": {"a": 4.148, "c": 9.836}, "sites": [["La", "2g", 0, 0.5, 0.2586], ["Ni", "1a", 0, 0, 0], ["Ni", "2g", 0, 0.5, 0.6143], ["Ag", "1b", 0.5, 0.5, 0], ["Si", "1c", 0.5, 0.5, 0.5], ["Si", "1d", 0, 0, 0.5], ["Si", "2g", 0, 0.5, 0.8575]], "relaxed_in": "r²SCAN", "starting_structure": "a guess, made by putting other elements into a known structure and scaling its cell"}, "ground_state": {"method": "r²SCAN", "program": "dft", "energy_above_hull_meV_per_atom": 49, "magnetic_order": "none"}, "notes_on_the_results": {"notes": ["The plasma frequency is 4.89 eV in the ab plane and 3.42 along c, with a root mean square of 4.45. On their own k-mesh, these sums have 0.44 states per eV and atom at the Fermi level.", "The resistivity times λ is 11.3 × 10⁻¹⁶ Ω m² in the ab plane and 23.3 along c, with a harmonic mean of 13.6."]}, "run_times": {"this_property": ["r²SCAN single point with band energies (10 atoms, 256 k-points, bands at 56 k-points): 34 s on 4 vCPUs (Intel Xeon).", "r²SCAN single point with band energies, 4 runs (10 atoms, 256 k-points): from 12 s (bands at 126 k-points) to 23 s (bands at 320 k-points) on 16 vCPUs (AMD EPYC), summing to 73 s.", "BoltzTraP2, band interpolation and Boltzmann transport, 3 runs (10 atoms, 6 bands): from 3 s (56 irreducible k-points) to 4 s (312 irreducible k-points) on 4 vCPUs (Intel Xeon), summing to 11 s.", "Together these used 22 vCPU-minutes."]}}